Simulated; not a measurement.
{"formula": "La6RuI10", "space_group": "P-1", "property": "orbital make-up of the electronic states", "method": {"name": "r²SCAN+rVV10, with Löwdin's projections of the states", "program": "our DFT code", "known_error": "In our tests on 61 crystals, our DFT code and VASP agreed within 0.05 eV on a centre and 1 point on a share nine times in ten, but another choice of orbitals often changes a share by 10 to 60% of itself, and typically moves a centre by 0.1 eV, or by 0.3 for an early metal's d and 0.7 for a metal's p."}, "notes": ["Our DFT code projects the states on free atoms' orbitals, made orthogonal by Löwdin's method, and our own script averages over energy, so counts and shares are approximate.", "A shell's centre is the mean energy of the middle 80% of its filled states, over all its element's atoms, and its marks are the means around their 10% and 90% points. Its count includes its share of the bonds, so a formally empty shell has one too.", "Energies are from the valence-band top, and states are counted down to −12 eV, or −17 for La 5d and I 5p. A shell may have gaps between its marks, so its centre is a mean and needn't be a level. Weight in a distant band can pull a mark far out, and the centre too.", "The shares of the highest filled and the lowest empty state are means over any states that are degenerate with them. Those within 0.3 eV can differ, since a flatter band nearby can outweigh that state.", "The rest of the states lies in shells that aren't named, such as most elements' outer s, or in no orbital, as between the atoms. Most metals' empty p shells aren't projected on, so their neighbours' counts and shares take in part of that weight.", "The d shell of La is wide enough to take in part of the neighbours' states, so its weight in the filled states can be too high.", "The f shell of La is empty in the free atom, so its count is mixed in from other states, and its weight in the filled states depends much on the projection.", "r²SCAN puts the empty f levels of La too low, so their share of the lowest empty states can be too high.", "These states are calculated without spin–orbit coupling, which would split I 5p."], "caution": "The crystal's structure or ground state is in some doubt; see the notes after the results.", "structure": {"cell": {"a": 8.054, "b": 9.826, "c": 10.128, "alpha": 108.76, "beta": 106.29, "gamma": 97.31}, "sites": [["La", "2i", 0.0238, 0.9016, 0.6961], ["La", "2i", 0.1092, 0.7701, 0.0365], ["La", "2i", 0.3739, 0.1875, 0.1404], ["Ru", "1a", 0, 0, 0], ["I", "2i", 0.0896, 0.8162, 0.3673], ["I", "2i", 0.1913, 0.6282, 0.7254], ["I", "2i", 0.2717, 0.4712, 0.0863], ["I", "2i", 0.3799, 0.2787, 0.4723], ["I", "2i", 0.452, 0.0897, 0.8161]], "relaxed_in": "r²SCAN+rVV10", "starting_structure": "a guess, made by putting other elements into another crystal's structure, and relaxing or resizing it with learned potentials"}, "values": {"filled_shells": {"La 5d": {"electrons_per_atom": 2.0, "centre_eV": -2.86, "lower_mark_eV": null, "upper_mark_eV": -0.1}, "La 4f": {"electrons_per_atom": 0.2, "centre_eV": -2.55, "lower_mark_eV": -4.3, "upper_mark_eV": -0.3}, "Ru 4d": {"electrons_per_atom": 7.1, "centre_eV": -2.18, "lower_mark_eV": -2.6, "upper_mark_eV": -1.7}, "I 5p": {"electrons_per_atom": 5.3, "centre_eV": -4.09, "lower_mark_eV": -5.1, "upper_mark_eV": -3.2}}, "shares_within_0.3_eV_of_the_valence_band_top_percent": {"La 5d": 75, "I 5p": 5, "La 4f": 4, "the rest": 15}, "shares_within_0.3_eV_of_the_conduction_band_bottom_percent": {"La 5d": 70, "La 4f": 9, "I 5p": 8, "Ru 4d": 1, "the rest": 13}, "shares_of_the_highest_filled_state_percent": {"La 5d": 72, "I 5p": 8, "La 4f": 5, "the rest": 15}, "shares_of_the_lowest_empty_state_percent": {"La 5d": 71, "I 5p": 8, "La 4f": 7, "Ru 4d": 1, "the rest": 13}}, "ground_state": {"method": "r²SCAN+rVV10", "program": "our DFT code", "energy_above_hull_meV_per_atom": 12, "magnetic_order": "none"}, "notes_on_the_results": {"notes": ["Part of La 5d lies far down, among the s bands, which pull its lower mark down to −8.0 eV, so that isn't given as a value.", "The remaining notes are on the crystal's structure and ground state.", "In r²SCAN+rVV10, a gap as narrow as this crystal's is often half the real one, or less."]}, "run_times": {"this_property": ["Our DFT code, r²SCAN+rVV10 single point with density of states (17 atoms, 4×4×4 k-mesh, 288-point k-mesh for the density of states): 3.0 min on 16 vCPUs (Intel Xeon)."]}}